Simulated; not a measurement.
{"series": "Ordered monolayers: R–SH → RS* + ½ H₂; bare RuAl(110); 5.32 molecules per nm²", "what_changes": "the tail", "about": "These values are gathered from the members' own records, and the series may have further members that aren't given here. A pair of members is compared in the methods that have both. The methods disagree on it if two put it in opposite orders, each by more than any stated margin, and it's otherwise too close to tell if one is within that margin. Signs are counted likewise. A percentage is null where the mean size is within the margin. Agreement between methods doesn't show that they're right.", "quantities": [{"quantity": "the energy of the equation, per molecule, in eV", "methods_and_checks": ["Plane-wave PAW DFT in VASP 6.6.1, at 0 K with no vibrations. rev-vdW-DF2 relaxed the structures, and r²SCAN+rVV10, optB88-vdW and BEEF-vdW are single points on those. These calculations missed our marks against measured monolayers, as their changes of work function are off by 69 to 87%, mostly too negative, and their energies are unchecked. A second, harder search of 55 random layers found a packing over 0.1 eV lower for 3 of them, by up to 0.3 eV (16%). It moved their changes of work function, which depend strongly on the packing, by about 0.14 eV (12%) on average, and by up to 1.6 eV."], "members": [{"member": "R = ethyl", "rev-vdW-DF2": -2.12, "r²SCAN+rVV10": -2.21, "optB88-vdW": -2.1, "BEEF-vdW": -1.7}, {"member": "R = butyl", "rev-vdW-DF2": -2.26, "r²SCAN+rVV10": -2.36, "optB88-vdW": -2.32, "BEEF-vdW": -1.8}, {"member": "R = octyl", "rev-vdW-DF2": -2.57, "r²SCAN+rVV10": -2.65, "optB88-vdW": -2.77, "BEEF-vdW": -2.08}, {"member": "R = 11-aminoundecyl", "rev-vdW-DF2": -2.93, "r²SCAN+rVV10": -3.07, "optB88-vdW": -3.28, "BEEF-vdW": -2.23}, {"member": "R = 11-hydroxyundecyl", "rev-vdW-DF2": -3.04, "r²SCAN+rVV10": -3.12, "optB88-vdW": -3.35, "BEEF-vdW": -2.44}, {"member": "R = undec-10-enyl", "rev-vdW-DF2": -2.8, "r²SCAN+rVV10": -2.93, "optB88-vdW": -3.1, "BEEF-vdW": -2.18}, {"member": "R = undecyl", "rev-vdW-DF2": -2.84, "r²SCAN+rVV10": -2.95, "optB88-vdW": -3.16, "BEEF-vdW": -2.2}, {"member": "R = dodecyl", "rev-vdW-DF2": -2.93, "r²SCAN+rVV10": -3.05, "optB88-vdW": -3.28, "BEEF-vdW": -2.26}, {"member": "R = octadecyl", "rev-vdW-DF2": -3.4, "r²SCAN+rVV10": -3.52, "optB88-vdW": -3.96, "BEEF-vdW": -2.54}], "agreement": {"margin": 0.1, "all methods": {"on_each_member's_sign": {"agree": 9, "disagree": 0}, "on_each_pair's_order": {"agree": 25, "disagree": 0, "too_close_to_tell": 11}}, "r²SCAN+rVV10 against rev-vdW-DF2": {"on_each_member's_sign": {"agree": 9, "disagree": 0}, "on_each_pair's_order": {"agree": 30, "disagree": 0, "too_close_to_tell": 6}, "mean_difference": -0.108, "mean_absolute_difference_as_percent_of_the_mean_size": 3.9, "mean_absolute_difference_in_changes_between_members_as_percent_of_their_mean_size": 5.7}, "optB88-vdW against rev-vdW-DF2": {"on_each_member's_sign": {"agree": 9, "disagree": 0}, "on_each_pair's_order": {"agree": 30, "disagree": 0, "too_close_to_tell": 6}, "mean_difference": -0.27, "mean_absolute_difference_as_percent_of_the_mean_size": 9.9, "mean_absolute_difference_in_changes_between_members_as_percent_of_their_mean_size": 42.2}, "BEEF-vdW against rev-vdW-DF2": {"on_each_member's_sign": {"agree": 9, "disagree": 0}, "on_each_pair's_order": {"agree": 27, "disagree": 0, "too_close_to_tell": 9}, "mean_difference": 0.607, "mean_absolute_difference_as_percent_of_the_mean_size": 21.9, "mean_absolute_difference_in_changes_between_members_as_percent_of_their_mean_size": 34.7}}}, {"quantity": "the change of work function, in eV", "methods_and_checks": ["Plane-wave PAW DFT in VASP 6.6.1, at 0 K with no vibrations. rev-vdW-DF2 relaxed the structures, and r²SCAN+rVV10, optB88-vdW and BEEF-vdW are single points on those. These calculations missed our marks against measured monolayers, as their changes of work function are off by 69 to 87%, mostly too negative, and their energies are unchecked. A second, harder search of 55 random layers found a packing over 0.1 eV lower for 3 of them, by up to 0.3 eV (16%). It moved their changes of work function, which depend strongly on the packing, by about 0.14 eV (12%) on average, and by up to 1.6 eV."], "members": [{"member": "R = ethyl", "rev-vdW-DF2": -1.38, "r²SCAN+rVV10": -1.39, "optB88-vdW": -1.33, "BEEF-vdW": -1.24}, {"member": "R = butyl", "rev-vdW-DF2": -1.42, "r²SCAN+rVV10": -1.42, "optB88-vdW": -1.37, "BEEF-vdW": -1.28}, {"member": "R = octyl", "rev-vdW-DF2": -1.42, "r²SCAN+rVV10": -1.43, "optB88-vdW": -1.37, "BEEF-vdW": -1.28}, {"member": "R = 11-aminoundecyl", "rev-vdW-DF2": -0.75, "r²SCAN+rVV10": -0.78, "optB88-vdW": -0.7, "BEEF-vdW": -0.64}, {"member": "R = 11-hydroxyundecyl", "rev-vdW-DF2": -0.14, "r²SCAN+rVV10": -0.16, "optB88-vdW": -0.09, "BEEF-vdW": -0.02}, {"member": "R = undec-10-enyl", "rev-vdW-DF2": -1.09, "r²SCAN+rVV10": -1.08, "optB88-vdW": -1.05, "BEEF-vdW": -0.95}, {"member": "R = undecyl", "rev-vdW-DF2": -1.46, "r²SCAN+rVV10": -1.46, "optB88-vdW": -1.41, "BEEF-vdW": -1.32}, {"member": "R = dodecyl", "rev-vdW-DF2": -1.44, "r²SCAN+rVV10": -1.45, "optB88-vdW": -1.39, "BEEF-vdW": -1.31}, {"member": "R = octadecyl", "rev-vdW-DF2": -1.47, "r²SCAN+rVV10": -1.47, "optB88-vdW": -1.41, "BEEF-vdW": -1.33}], "agreement": {"margin": 0.3, "all methods": {"on_each_member's_sign": {"agree": 8, "disagree": 0, "too_close_to_tell": 1}, "on_each_pair's_order": {"agree": 19, "disagree": 0, "too_close_to_tell": 17}}, "r²SCAN+rVV10 against rev-vdW-DF2": {"on_each_member's_sign": {"agree": 8, "disagree": 0, "too_close_to_tell": 1}, "on_each_pair's_order": {"agree": 19, "disagree": 0, "too_close_to_tell": 17}, "mean_difference": -0.00778, "mean_absolute_difference_as_percent_of_the_mean_size": 0.9, "mean_absolute_difference_in_changes_between_members_as_percent_of_their_mean_size": 3.1}, "optB88-vdW against rev-vdW-DF2": {"on_each_member's_sign": {"agree": 8, "disagree": 0, "too_close_to_tell": 1}, "on_each_pair's_order": {"agree": 20, "disagree": 0, "too_close_to_tell": 16}, "mean_difference": 0.05, "mean_absolute_difference_as_percent_of_the_mean_size": 4.3, "mean_absolute_difference_in_changes_between_members_as_percent_of_their_mean_size": 1.0}, "BEEF-vdW against rev-vdW-DF2": {"on_each_member's_sign": {"agree": 8, "disagree": 0, "too_close_to_tell": 1}, "on_each_pair's_order": {"agree": 20, "disagree": 0, "too_close_to_tell": 16}, "mean_difference": 0.133, "mean_absolute_difference_as_percent_of_the_mean_size": 11.4, "mean_absolute_difference_in_changes_between_members_as_percent_of_their_mean_size": 2.4}}}]}